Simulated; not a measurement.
{"formula": "KBa3NbO6", "space_group": "R-3c", "property": "orbital make-up of the electronic states", "method": {"name": "r²SCAN, with Löwdin's projections of the states", "program": "our DFT code", "known_error": "In our tests on 61 crystals, our DFT code and VASP agreed within 0.05 eV on a centre and 1 point on a share nine times in ten, but another choice of orbitals often changes a share by 10 to 60% of itself, and typically moves a centre by 0.1 eV, or by 0.3 for an early metal's d and 0.7 for a metal's p."}, "notes": ["Our DFT code projects the states on free atoms' orbitals, made orthogonal by Löwdin's method, and our own script averages over energy, so counts and shares are approximate.", "A shell's centre is the mean energy of the middle 80% of its filled states, over all its element's atoms, and its marks are the means around their 10% and 90% points. Its count includes its share of the bonds, so a formally empty shell has one too.", "What a shell has below the lowest energy that is counted, as in the 2s bands of N, O and F, is left out, so its count can be short.", "Energies are from the valence-band top, and states are counted down to −12 eV, or −17 for K 3p and Ba 5p. A shell may have gaps between its marks, so its centre is a mean and needn't be a level. Weight in a distant band can pull a mark far out, and the centre too.", "The shares of the highest filled and the lowest empty state are means over any states that are degenerate with them. Those within 0.3 eV can differ, since a flatter band nearby can outweigh that state.", "The rest of the states lies in shells that aren't named, such as most elements' outer s, or in no orbital, as between the atoms. Most metals' empty p shells aren't projected on, so their neighbours' counts and shares take in part of that weight.", "The empty d shell of Ba is projected on for the shares, and not for the counts.", "The d shell of Ba is wide enough to take in part of the neighbours' states, so its weight in the filled states can be too high.", "These states are calculated without spin–orbit coupling, which would split Ba 5p.", "The remaining notes are on the crystal's structure and ground state.", "In a wide-gap oxide of Ti, V, Nb, Ta, Mo or W, the gap in r²SCAN is typically 0 to 15% below the measured edge of absorption, by our tests."], "values": {"filled_shells": {"K 3p": {"electrons_per_atom": 6.0, "centre_eV": -11.96, "lower_mark_eV": -12.1, "upper_mark_eV": -11.5}, "Ba 5p": {"electrons_per_atom": 5.9, "centre_eV": -10.64, "lower_mark_eV": -11.0, "upper_mark_eV": -9.9}, "Nb 4d": {"electrons_per_atom": 2.6, "centre_eV": -2.7, "lower_mark_eV": -3.7, "upper_mark_eV": -2.1}, "O 2p": {"electrons_per_atom": 5.2, "centre_eV": -1.24, "lower_mark_eV": -2.9, "upper_mark_eV": -0.2}}, "shares_within_0.3_eV_of_the_valence_band_top_percent": {"O 2p": 93, "Ba 5d": 3, "the rest": 4}, "shares_within_0.3_eV_of_the_conduction_band_bottom_percent": {"Nb 4d": 43, "Ba 5d": 35, "O 2p": 13, "the rest": 9}, "shares_of_the_highest_filled_state_percent": {"O 2p": 95, "Ba 5d": 1, "the rest": 4}, "shares_of_the_lowest_empty_state_percent": {"Ba 5d": 45, "Nb 4d": 36, "O 2p": 11, "the rest": 9}}, "structure": {"cell": {"a": 10.199, "c": 12.734}, "sites": [["K", "6a", 0, 0, 0.25], ["Ba", "18e", 0.3547, 0, 0.25], ["Nb", "6b", 0, 0, 0], ["O", "36f", 0.0211, 0.1726, 0.4096]], "relaxed_in": "r²SCAN", "starting_structure": "a guess, made by putting other elements into another crystal's structure, and relaxing or resizing it with learned potentials"}, "ground_state": {"method": "r²SCAN", "program": "our DFT code", "energy_above_hull_meV_per_atom": 0, "magnetic_order": "none"}, "notes_on_the_results": {"notes": ["The highest energy at which K 3p holds most of the states is −11.66 eV, and the next band begins 0.50 eV above that. The highest energy at which Ba 5p holds most of the states is −10.26 eV, and the next band begins 7.10 eV above that."]}, "run_times": {"this_property": ["Our DFT code, r²SCAN single point with density of states, 2 runs (22 atoms, 4×4×4 k-mesh, 8×8×8 k-mesh for the density of states): 18 to 19 s each on 16 vCPUs (AMD EPYC).", "Of these, the runs added for the analysis of the shells (methods run: r²SCAN) used 4.8 vCPU-minutes.", "Of these, the runs added for the analysis of the band edges (methods run: r²SCAN) used 5.1 vCPU-minutes.", "A calculation may also rest on runs that weren't added for it."]}}